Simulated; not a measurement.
{"material": "amorphous Si₇₆Y₁₄Al₁₀ oxide", "family": "silicate, aluminate and oxynitride glasses", "design": {"Al": 10, "Mg": 0, "Sr": 0, "La": 0, "Y": 14, "Sc": 0, "Ta": 0, "Ti": 0, "nitrogen": 0}, "nominal_atomic_percent": {"Si": 26.39, "Y": 4.86, "Al": 3.47, "O": 65.28}, "method": "One small cell of this glass, which a learned potential quenched from the melt. r²SCAN in the DFT code relaxed the atoms without spin, in a cell whose volume the potential had set, and HSE06 was run on the result. A gap lies between a cell's highest filled and lowest empty levels at Γ, so tail and defect states count. The formation energy is from the elements' crystals and O₂ and N₂ molecules, with no correction. The quench is many orders of magnitude faster than any real melt's, and the glass has no hydrogen or pores, so a deposited film may be denser or lighter. This composition may crystallise or unmix when it is really melted.", "check_against_measurements": "None of these values has been checked against measurements.", "atoms_in_the_cell": {"Al": 3, "O": 51, "Si": 21, "Y": 3}, "shows_crystalline_order": false, "formation_energy_ev_per_atom": -3.018, "r2scan_gap_ev": 5.143, "hse06_gap_ev": 6.273, "relaxation": {"converged": true, "steps": 7, "energy_change_ev": -0.105, "largest_force_left_ev_per_angstrom": 0.055}, "structure_from_the_learned_potential": {"cubic_cell_side_angstrom": 10.438, "positions_angstrom": {"Al": [[8.077, 4.763, 3.907], [2.401, 5.625, 1.669], [3.746, 0.986, 2.604]], "O": [[3.583, 9.588, 6.846], [3.542, 8.979, 9.426], [2.178, 3.844, 9.061], [9.905, 0.438, 0.78], [5.142, 0.578, 8.509], [9.075, 8.653, 6.89], [5.306, 7.62, 3.863], [2.34, 1.979, 2.519], [6.688, 3.812, 1.038], [0.1, 8.385, 4.031], [6.808, 5.792, 7.886], [10.067, 4.438, 9.358], [7.845, 6.11, 10.322], [10.137, 2.374, 2.613], [9.931, 8.903, 9.425], [9.373, 4.5, 4.967], [0.431, 2.202, 8.006], [7.749, 1.627, 1.808], [9.162, 10.407, 3.235], [1.295, 3.629, 4.318], [2.539, 0.807, 8.696], [5.175, 1.955, 2.393], [0.593, 10.155, 7.317], [1.124, 6.66, 2.404], [2.308, 1.323, 6.174], [5.005, 1.125, 5.971], [1.021, 6.144, 5.086], [3.558, 5.887, 8.211], [1.487, 9.07, 0.685], [8.495, 5.353, 2.249], [9.533, 8.389, 1.54], [0.813, 4.443, 6.881], [5.484, 7.043, 9.848], [1.777, 6.123, 10.374], [3.546, 0.086, 4.124], [0.943, 7.572, 7.689], [3.755, 10.266, 1.317], [3.903, 5.165, 0.376], [2.726, 7.721, 4.332], [6.988, 3.448, 3.636], [4.188, 5.943, 5.535], [6.35, 2.78, 7.335], [5.998, 6.217, 1.752], [3.681, 7.627, 1.212], [6.653, 8.295, 5.982], [7.245, 0.155, 7.133], [7.059, 5.905, 4.822], [3.622, 5.653, 2.925], [7.912, 8.095, 3.62], [1.254, 4.251, 1.713], [7.228, 8.305, 8.605]], "Si": [[0.478, 4.605, 5.319], [10.373, 8.782, 7.845], [2.845, 5.251, 9.479], [4.018, 6.666, 4.085], [6.752, 7.498, 4.579], [1.204, 7.233, 3.89], [9.256, 8.81, 3.128], [6.576, 2.67, 2.263], [7.22, 5.31, 1.212], [1.429, 1.054, 7.531], [1.198, 3.021, 2.79], [6.012, 1.227, 7.257], [7.531, 8.992, 7.159], [3.758, 10.219, 8.426], [6.883, 6.802, 9.095], [9.241, 1.142, 2.105], [10.361, 9.353, 0.462], [3.101, 9.048, 0.586], [4.784, 6.541, 0.745], [3.591, 0.427, 5.658], [0.674, 3.769, 8.366]], "Y": [[5.842, 4.684, 6.474], [10.152, 5.74, 0.59], [2.765, 7.252, 6.781]]}}, "structure_relaxed_by_dft": {"cubic_cell_side_angstrom": 10.438, "positions_angstrom": {"Al": [[8.107, 4.758, 3.881], [2.379, 5.616, 1.697], [3.729, 0.974, 2.628]], "O": [[3.589, 9.61, 6.861], [3.563, 9.008, 9.421], [2.15, 3.836, 9.07], [9.934, 0.495, 0.823], [5.172, 0.597, 8.508], [9.105, 8.622, 6.905], [5.31, 7.643, 3.861], [2.297, 1.939, 2.543], [6.609, 3.794, 1.093], [0.104, 8.391, 4.055], [6.752, 5.75, 7.81], [10.036, 4.4, 9.32], [7.783, 6.026, 10.266], [10.096, 2.419, 2.667], [9.944, 8.971, 9.424], [9.387, 4.527, 4.963], [0.419, 2.184, 7.979], [7.727, 1.632, 1.861], [9.17, 10.427, 3.263], [1.318, 3.656, 4.319], [2.547, 0.831, 8.694], [5.152, 1.965, 2.512], [0.628, 10.156, 7.288], [1.118, 6.654, 2.436], [2.345, 1.347, 6.168], [5.038, 1.118, 5.959], [1.028, 6.164, 5.117], [3.481, 5.922, 8.244], [1.505, 9.135, 0.68], [8.451, 5.332, 2.208], [9.56, 8.439, 1.545], [0.824, 4.44, 6.884], [5.434, 6.991, 9.77], [1.704, 6.109, 10.388], [3.544, 0.057, 4.134], [0.974, 7.59, 7.726], [3.801, 10.286, 1.306], [3.844, 5.18, 0.386], [2.738, 7.727, 4.351], [6.981, 3.455, 3.698], [4.238, 5.943, 5.541], [6.438, 2.745, 7.305], [5.966, 6.243, 1.706], [3.658, 7.641, 1.176], [6.691, 8.271, 5.969], [7.267, 0.115, 7.136], [7.07, 5.912, 4.767], [3.607, 5.654, 2.953], [7.932, 8.1, 3.602], [1.245, 4.225, 1.716], [7.236, 8.244, 8.584]], "Si": [[0.492, 4.621, 5.323], [10.405, 8.802, 7.852], [2.781, 5.256, 9.489], [4.031, 6.671, 4.102], [6.768, 7.504, 4.551], [1.216, 7.24, 3.914], [9.283, 8.833, 3.133], [6.548, 2.662, 2.331], [7.163, 5.292, 1.193], [1.454, 1.062, 7.508], [1.183, 3.008, 2.815], [6.052, 1.21, 7.246], [7.558, 8.963, 7.156], [3.776, 10.258, 8.433], [6.844, 6.738, 9.03], [9.231, 1.167, 2.142], [10.371, 9.414, 0.473], [3.118, 9.088, 0.572], [4.753, 6.553, 0.694], [3.611, 0.428, 5.654], [0.67, 3.74, 8.346]], "Y": [[5.923, 4.587, 6.339], [10.123, 5.637, 0.568], [2.806, 7.29, 6.81]]}}, "run_times": ["a learned potential's quench at 7 K/ps in LAMMPS, 4 melts to a run, 4 runs (398 to 400 atoms): 3,426 to 4,750 s each on 4 vCPUs (AMD EPYC).", "a learned potential's quench of 6 small cells in LAMMPS (78 atoms): 223 s on 4 vCPUs (AMD EPYC).", "r²SCAN relaxation, 6 runs (78 to 83 atoms): 23 to 88 s each on 16 vCPUs (AMD EPYC, Intel Xeon).", "r²SCAN single point, 6 runs (78 to 83 atoms): 5 to 11 s each on 16 vCPUs (AMD EPYC).", "HSE06 single point, 6 runs (78 to 83 atoms): 12 to 55 s each on 16 vCPUs (AMD EPYC, Intel Xeon)."]}